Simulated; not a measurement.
{"formula": "HfNi15Si4", "space_group": "P4/mmm", "property": "orbital make-up of the electronic states", "method": {"name": "r²SCAN, with Löwdin's projections of the states", "program": "our DFT code", "known_error": "In our tests on 61 crystals, our DFT code and VASP agreed within 0.05 eV on a centre and 1 point on a share nine times in ten, but another choice of orbitals often changes a share by 10 to 60% of itself, and typically moves a centre by 0.1 eV, or by 0.3 for an early metal's d and 0.7 for a metal's p."}, "notes": ["Our DFT code projects the states on free atoms' orbitals, made orthogonal by Löwdin's method, and our own script averages over energy, so counts and shares are approximate.", "A shell's centre is the mean energy of the middle 80% of its filled states, over all its element's atoms, and its marks are the means around their 10% and 90% points. Its count includes its share of the bonds, so a formally empty shell has one too.", "Energies are from the Fermi level, and states are counted down to −12 eV, or −17 for Hf 5d and Si 3p. A shell may have gaps between its marks, so its centre is a mean and needn't be a level. Weight in a distant band can pull a mark far out, and the centre too.", "Densities of states are of both spins, and are converged to about 5%, except beside narrow peaks and in dips. Those at the Fermi level are averaged over about 0.1 eV, so beside a steep edge they take in its tail.", "The rest of the states lies in shells that aren't named, such as most elements' outer s, or in no orbital, as between the atoms. Most metals' empty p shells aren't projected on, so their neighbours' counts and shares take in part of that weight.", "These states are calculated without spin–orbit coupling, which would split Hf 5d."], "structure": {"cell": {"a": 3.527, "c": 17.418}, "sites": [["Hf", "1a", 0, 0, 0], ["Ni", "1c", 0.5, 0.5, 0], ["Ni", "2e", 0, 0.5, 0.5], ["Ni", "2h", 0.5, 0.5, 0.208], ["Ni", "2h", 0.5, 0.5, 0.4024], ["Ni", "4i", 0, 0.5, 0.1111], ["Ni", "4i", 0, 0.5, 0.3048], ["Si", "2g", 0, 0, 0.2073], ["Si", "2g", 0, 0, 0.4026]], "relaxed_in": "r²SCAN", "starting_structure": "a guess, made by putting other elements into a known structure and scaling its cell"}, "values": {"filled_shells": {"Hf 5d": {"electrons_per_atom": 3.3, "centre_eV": -3.41, "lower_mark_eV": -5.3, "upper_mark_eV": -1.3}, "Ni 3d": {"electrons_per_atom": 8.9, "centre_eV": -2.15, "lower_mark_eV": -4.2, "upper_mark_eV": -0.7}, "Si 3p": {"electrons_per_atom": 3.0, "centre_eV": -5.09, "lower_mark_eV": -7.5, "upper_mark_eV": -2.3}}, "states_at_the_fermi_level_per_eV_per_atom": 0.46, "mean_states_per_eV_per_atom_in_ranges_from_the_fermi_level": {"−1.5 to 0 eV": 1.73, "−0.3 to 0 eV": 0.87, "0 to 0.3 eV": 0.24, "0 to 1.5 eV": 0.43}, "shares_at_the_fermi_level_percent": {"Ni 3d": 88, "Si 3p": 5, "Hf 5d": 1, "the rest": 5}, "states_at_the_fermi_level_per_eV_per_atom_of_its_element": {"Hf 5d": 0.09, "Ni 3d": 0.55, "Si 3p": 0.12}}, "ground_state": {"method": "r²SCAN", "program": "our DFT code", "energy_above_hull_meV_per_atom": 19, "magnetic_order": "none"}, "notes_on_the_results": {"notes": ["Within 1.5 eV of the Fermi level the density of states, per eV and atom and averaged over about 0.1 eV, is highest (3.09) at −1.25 eV. It stays above half of that from −1.78 to −0.73 eV, which reaches beyond those 1.5 eV. Within 1.5 eV of the Fermi level it is lowest (0.19) at +0.20 eV."]}, "run_times": {"this_property": ["Our DFT code, r²SCAN single point with density of states, 3 runs (20 atoms, 1,444-point k-mesh for the density of states, spin-polarised): from 1.7 min to 6.7 min (both of those: 300 k-points) on 16 vCPUs, summing to 10 min."]}}